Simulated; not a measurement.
{"film": "amorphous InGaZnO₄ of low density (4.75 g/cm³)", "defect": "one added O", "series": "Added O atoms in amorphous InGaZnO₄ of low density (4.75 g/cm³), from site to site", "method": "Plane-wave PAW DFT in our DFT code, at the one k-point (¼, ¼, ¼) and at the film's own fixed lattice. r²SCAN found the structures, with the middle of a smooth cutoff at 330 eV in the searches and then at 540 eV. HSE06, DD-PBE0 and HISS are single points at those structures, at 510 eV. DD-PBE0 has 1/ε∞ = 0.337 of exact exchange, by the film's calculated ε∞, and HISS is a double range-separated hybrid. An even number of electrons was relaxed without spin, and then tested for a lower magnetic state in r²SCAN, but in the hybrids only at a peroxide's saddles with a narrow gap. \"HSE06, relaxed\" is no single point, but has each structure converged again in HSE06. At each charge DFT relaxed starting structures about the site. Where a first round of those gave a form of the wanted sort, with an even number of electrons, a learned potential proposed more. The lowest form of that sort was taken, which needn't be the lowest in the cell. Where hops were searched, it then settled, step by step, into any lower minimum that it reaches with its charge kept, either over less than 0.2 eV or, if that minimum is no hop away, by a way no higher than its lowest hop. The film wasn't annealed about it. At −2 the added O is an oxide ion like the rest, and is taken to be the one that is left over when all O are matched to the perfect film's sites by the least movement. At 0 two O are bonded, as a peroxide. The first starts lay within about 3.5 Å of the chosen O, and were followed wherever they relaxed to. The charge −1, which has one hole within 4.2 Å of the added O, was searched from their forms. A single hole counts as trapped if two atoms have at least 0.45 of its spin in r²SCAN, by Hirshfeld's moments. r²SCAN tends to spread a hole, and to distort the film too little about it. It may find none where a hybrid would, and the hybrids' single points may bind one too weakly. That, or a missed form, would make the correlation energy U too low. So a hole was also relaxed in HSE06 directly, with the metals pushed back from one O near the defect, and the spin set there. It began from r²SCAN's lowest minimum, or from the form with no hole, and r²SCAN's starts may include its result. In \"HSE06, relaxed\", levels and comparisons between sites take the lower of the two forms, unless that hole went over 4.2 Å away. Where it's over 0.1 eV the lower, those comparisons leave out the other methods' values that involve this charge, as a film's means always do. They leave out those values in every method where HSE06's hole didn't stay at the defect, and r²SCAN's lies over 0.2 eV above one that spread or went elsewhere. A hop moves the defect by over 1.5 Å, or changes which anions are bonded to each other. It keeps its charge all the way, and in r²SCAN has a barrier back of at least 0.15 eV. Ways on which the charge leaves for a band weren't aimed at, and don't count. An oxide ion often moves by pushing on the next, so any O within 3 Å of it may make that move. But where the spare's own place moves no more than 1.5 Å, it's called a rearrangement, and isn't ranked among the ion's hops. A peroxide's paths were searched without spin, so a lower one on which its two holes part would be missed. A hop's barrier is r²SCAN's highest saddle over the start, with no zero-point energy or correction for images. Where it has several, those within 0.1 eV of that one were tested too, and some lower ones, as where its prefactor is large. So was every saddle at which a peroxide's bond is over 1.6 Å long, or shared with a third O, as the hybrids raise those. Its rate adds the waiting time over any of them that lengthens the wait by a quarter or more in some method. An untested one may still be the slowest. A rate is along that one way, and counts no time in any minimum but the start. A hop's end may fall further. A single hop may be undone, so these aren't the activation energies of diffusion. Climbing-image nudged elastic bands (NEBs) ran towards the likeliest neighbouring minima. A saddle was sought at each hump, and any that converged was relaxed down both sides, until saddles, or NEBs with no hump, joined the two ends, or a few rounds had run. The lowest hops found are given, with each sort of end in turn. Rates are from harmonic transition-state theory with quantum modes and no thermal expansion, times Skodje and Truhlar's tunnelling factor for a parabolic barrier. A prefactor is one saddle's rate divided by exp(−barrier/kT), so it includes the zero-point energy, which the barrier leaves out. Every method's rate has r²SCAN's prefactor, in which any other mode within 15 cm⁻¹ of zero counts as 15. The modes are the whole cell's, at the lower cutoff. Structures and charges are r²SCAN's. A way that was still unjoined after a few rounds of NEBs was dropped, unless those put it under every joined hop, in which case more were run. In, Ga and Zn count as bonded to O, F or N within 2.65, 2.35 and 2.5 Å, and to Cl within 0.35 more. Two anions are bonded within 2.1 Å, or 2.3 with Cl. A metal's count of O leaves out an added O₂. Its bond to O is broken or made if it passes that length by 0.15 Å on both sides.", "film's_making": "The film is modelled by 8 cubic, periodic and stoichiometric cells of 168 atoms, with no surface and no hydrogen of their own. A learned potential cooled each from a melt, at 10 K/ps from 1,900 to 700 K, in a swollen box that it then released, which left it less dense, with wider voids. r²SCAN relaxed the cells to zero pressure, though a cube keeps a shear stress of about 1 GPa, and aged them: it put a vacancy (neutral, and +2) or a proton at each O, or a hydride beside each metal atom, relaxed, undid that and relaxed again, and kept any form that was over 0.04 eV lower with no O–O or metal–metal bond. A wider search can still find lower ones. A sputtered or ALD film isn't made so, and its structure may differ.", "known_errors": "At 14 sites of seven such defects in two compositions, r²SCAN's search was repeated with about twice the starts and paths. Two, of F and Cl in an O's place, found lower starts and hadn't ended. Of the others' 14 lowest barriers, eight stayed within 0.05 eV, and six fell, by 3 to 23%, so a lower hop is often missed. Converged again in cells four times as large, in r²SCAN at the lower cutoff, 13 barriers moved by 0.06 eV (root mean square; 4% of their mean), and one of them by about 20%. Another, which moves 26 atoms, didn't converge there. At the same structures, 94 r²SCAN barriers, none of them O₂'s, differed in VASP by 0.05 eV (root mean square; 4% of their mean), and the oxide ion's by 9%. Against the RPA at the same structures, 131 barriers of F, Cl, N₂ and the oxide ion differed by 8% in r²SCAN, 4% in HSE06, 5% in DD-PBE0 and 14% in HISS (root mean squares, over their mean of 1.3 eV). But 31 of a peroxide were on average 5% under the RPA's in r²SCAN, and 28% over it in HSE06, 33% in DD-PBE0 and 55% in HISS. These defects' prefactors weren't tested, and nor was the harmonic approximation.", "lab_check": "We know of no measured barrier or rate that is surely this defect's, so these values are unchecked.", "cell": {"atoms": "In24 Ga24 Zn24 O96", "side_Å": 13.91, "film's_density_g/cm³": 4.75}, "site": "cell 2, site 127, an O that was chosen at random, apart from its cell's others", "charges": [{"charge": "−2", "start": {"it_is": "an oxide ion", "its_anions": [{"atom": "O", "its_metals_(and_how_many_O_each_has)": "Ga at 1.90 Å (4 O), Zn at 1.94 Å (4 O), Zn at 2.11 Å (4 O)", "Bader_charge_e": -1.3}]}, "other_charges'_lowest_forms,_with_electrons_at_the_conduction_edge": {"0": {"away_Å": 5.3, "over_this_start,_with_that_move_but_no_barrier_eV": {"r²SCAN": 2.18, "HSE06": 2.64, "DD-PBE0": 3.86, "HISS": 3.34, "HSE06, relaxed": 2.69}}, "−1": {"away_Å": 0.7, "over_this_start,_with_that_move_but_no_barrier_eV": {"r²SCAN": 1.11, "HSE06": 1.44, "DD-PBE0": 1.96, "HISS": 1.66, "HSE06, relaxed": 1.45}}}, "search": "22 relaxations at neighbouring places, 17 NEBs and 16 saddles, some of which may be the same", "hops": [{"hop": "the spare oxide ion moves on", "the_spare's_place_moves,_whichever_O_takes_it,_by_Å": 1.92, "saddles_on_the_way": 3, "film's_change": {"furthest_move": "O by 1.92 Å", "move_over_0.5_Å": "3 O, 2 Ga and 1 Zn", "bonds_broken": "2 Ga–O", "bonds_made": "1 In–O, 3 Ga–O and 1 Zn–O"}, "saddle": {"its_unstable_mode_moves_most": "O", "moving_O's_metals": "Zn at 1.89 Å (4 O), Zn at 1.91 Å (4 O), Zn at 1.91 Å (4 O)", "atoms_within_3.5_Å_of_the_moving_O_xyz": "O 0.00 0.00 0.00; Zn 0.28 1.37 1.27; Zn -1.83 0.29 -0.45; Zn 1.25 -1.30 -0.64; O 2.66 0.00 -0.34; Ga -1.15 -2.27 0.93; O -1.54 2.09 0.81; O 0.24 -2.86 -0.05; Zn 2.05 1.14 -1.73; O -2.49 -1.51 -0.07; O -2.03 1.49 -1.90; O -0.80 -1.67 2.65; O 0.59 0.84 3.15", "imaginary_wavenumber_cm⁻¹": 125}, "end": {"it_is": "an oxide ion", "its_anions": [{"atom": "O", "its_metals_(and_how_many_O_each_has)": "Zn at 1.89 Å (4 O), Ga at 1.93 Å (5 O), Zn at 2.02 Å (5 O)", "Bader_charge_e": -1.28}]}, "end_over_the_start_eV": {"r²SCAN": 0.73, "HSE06": 1.03, "DD-PBE0": 1.11, "HISS": 1.26}, "barrier_eV": {"r²SCAN": 0.95, "HSE06": 1.23, "DD-PBE0": 1.3, "HISS": 1.43}, "barrier's_range_across_methods": {"eV": 0.49, "percent_of_their_mean": 40}, "zero-point_change_eV": -0.05, "rates": {"100 °C": {"prefactor_THz": 8.9, "log10_of_the_rate_per_second": {"r²SCAN": 0.1, "HSE06": -3.7, "DD-PBE0": -4.6, "HISS": -6.4}, "range_in_decades": 6.6}, "250 °C": {"prefactor_THz": 7.2, "log10_of_the_rate_per_second": {"r²SCAN": 3.7, "HSE06": 1.0, "DD-PBE0": 0.4, "HISS": -1.0}, "range_in_decades": 4.7}, "400 °C": {"prefactor_THz": 6.5, "log10_of_the_rate_per_second": {"r²SCAN": 5.7, "HSE06": 3.6, "DD-PBE0": 3.1, "HISS": 2.1}, "range_in_decades": 3.6}}, "notes": ["At the saddle, relaxing in HSE06 led to another structure, with a move of 0.8 Å, so that has no value.", "At the end, relaxing in HSE06 led to another structure, with a move of 0.8 Å, so that has no value."]}, {"hop": "the spare oxide ion moves on", "the_spare's_place_moves,_whichever_O_takes_it,_by_Å": 4.77, "saddles_on_the_way": 2, "film's_change": {"furthest_move": "O by 2.11 Å", "move_over_0.5_Å": "5 O, 3 Zn and 1 Ga", "bonds_broken": "3 In–O and 3 Zn–O", "bonds_made": "2 In–O, 1 Ga–O and 3 Zn–O"}, "saddle": {"its_unstable_mode_moves_most": "O", "moving_O's_metals": "Ga at 1.87 Å (4 O), Zn at 1.89 Å (4 O)", "atoms_within_3.5_Å_of_the_moving_O_xyz": "O 0.00 0.00 0.00; Ga 0.78 0.34 1.67; Zn -1.42 -0.77 -0.99; Zn 0.93 2.30 -0.46; O -1.01 0.97 2.17; Zn -1.80 -0.76 1.74; O 1.97 1.65 0.99; O -1.70 0.44 -2.46; O -3.08 -0.19 0.47; O 1.46 -1.11 2.57; In -2.47 1.97 0.93; O 0.27 2.62 -2.17", "imaginary_wavenumber_cm⁻¹": 102}, "end": {"it_is": "an oxide ion", "its_anions": [{"atom": "O", "its_metals_(and_how_many_O_each_has)": "Ga at 1.85 Å (4 O), Zn at 1.88 Å (4 O), Zn at 1.96 Å (4 O)", "Bader_charge_e": -1.27}]}, "end_over_the_start_eV": {"r²SCAN": 0.97, "HSE06": 1.0, "DD-PBE0": 1.1, "HISS": 1.18, "HSE06, relaxed": 1.01}, "barrier_eV": {"r²SCAN": 1.27, "HSE06": 1.36, "DD-PBE0": 1.5, "HISS": 1.6, "HSE06, relaxed": 1.34}, "barrier's_range_across_methods": {"eV": 0.33, "percent_of_their_mean": 24}, "zero-point_change_eV": -0.08, "other_saddles_that_slow_it": [{"over_r²SCAN's_highest_eV": {"r²SCAN": -0.05, "HSE06": -0.12, "DD-PBE0": -0.09, "HISS": -0.07}, "imaginary_wavenumber_cm⁻¹": 68, "zero-point_change_eV": -0.08, "prefactor_THz": {"100 °C": 93.0, "250 °C": 67.0, "400 °C": 58.0}}], "rates": {"100 °C": {"prefactor_THz": 210.0, "log10_of_the_rate_per_second": {"r²SCAN": -2.9, "HSE06": -4.1, "DD-PBE0": -5.9, "HISS": -7.4, "HSE06, relaxed": -3.7}, "range_in_decades": 4.4}, "250 °C": {"prefactor_THz": 160.0, "log10_of_the_rate_per_second": {"r²SCAN": 1.8, "HSE06": 1.0, "DD-PBE0": -0.3, "HISS": -1.4, "HSE06, relaxed": 1.3}, "range_in_decades": 3.1}, "400 °C": {"prefactor_THz": 140.0, "log10_of_the_rate_per_second": {"r²SCAN": 4.4, "HSE06": 3.8, "DD-PBE0": 2.8, "HISS": 1.9, "HSE06, relaxed": 4.0}, "range_in_decades": 2.4}}, "notes": ["Its rates count the other saddle given too, while the barrier and the prefactor beside them are those of r²SCAN's highest alone. A height over it is from single points at both saddles, as the search left them, with spin tested only at a narrow gap. Relaxed HSE06 takes HSE06's."]}], "barriers_of_the_other_hops_that_were_found,_in_r²SCAN_at_the_lower_cutoff_eV": [1.42, 1.63, 1.85, 1.86, 1.89]}, {"charge": "0", "start": {"it_is": "a peroxide ion", "bonds": ["O–O at 1.488 Å"], "its_anions": [{"atom": "O", "its_metals_(and_how_many_O_each_has)": "Ga at 1.94 Å (4 O), Zn at 2.21 Å (4 O)", "Bader_charge_e": -0.74}, {"atom": "O", "its_metals_(and_how_many_O_each_has)": "Ga at 2.05 Å (5 O), In at 2.21 Å (5 O)", "Bader_charge_e": -0.71}]}, "other_charges'_lowest_forms,_with_electrons_at_the_conduction_edge": {"−1": {"away_Å": 4.8, "over_this_start,_with_that_move_but_no_barrier_eV": {"r²SCAN": -1.07, "HSE06": -1.2, "DD-PBE0": -1.9, "HISS": -1.68, "HSE06, relaxed": -1.24}}, "−2": {"away_Å": 5.3, "over_this_start,_with_that_move_but_no_barrier_eV": {"r²SCAN": -2.18, "HSE06": -2.64, "DD-PBE0": -3.86, "HISS": -3.34, "HSE06, relaxed": -2.69}}}, "search": "36 relaxations at neighbouring places, 10 NEBs and 12 saddles, some of which may be the same", "hops": [{"hop": "the O–O bond passes to another pair of O", "saddles_on_the_way": 1, "film's_change": {"furthest_move": "O by 1.49 Å", "move_over_0.5_Å": "2 O, 1 Ga and 1 Zn", "bonds_broken": "2 Ga–O and 1 Zn–O", "bonds_made": "1 In–O, 1 Ga–O and 3 Zn–O"}, "saddle": {"its_unstable_mode_moves_most": "O", "bonds": ["O–O at 1.926 Å", "O–O at 1.986 Å"], "its_anions": [{"atom": "O", "its_metals_(and_how_many_O_each_has)": "Ga at 1.93 Å (4 O), Zn at 1.97 Å (5 O), In at 2.25 Å (6 O)", "Bader_charge_e": -1.01}, {"atom": "O", "its_metals_(and_how_many_O_each_has)": "Zn at 2.07 Å (4 O), Ga at 2.19 Å (5 O), Zn at 2.27 Å (5 O)", "Bader_charge_e": -0.67}, {"atom": "O", "its_metals_(and_how_many_O_each_has)": "Ga at 1.89 Å (4 O), Ga at 1.95 Å (5 O), In at 2.23 Å (5 O)", "Bader_charge_e": -1.1}], "moving_O's_metals": "Zn at 2.07 Å (4 O), Ga at 2.19 Å (5 O), Zn at 2.27 Å (5 O)", "atoms_within_3.5_Å_of_the_moving_O_xyz": "O 0.00 0.00 0.00; O 0.66 -0.98 1.52; O -0.38 1.09 -1.62; Zn -1.87 -0.85 0.28; Ga 1.26 0.03 -1.79; Zn 1.95 0.44 1.08; Zn -0.93 1.89 1.57; O 2.44 -0.81 -0.65; O -1.88 0.24 1.95; O 1.09 2.12 1.78; Ga -0.68 -0.73 2.88; O 0.34 -1.12 -2.89; In 1.85 -2.61 0.52; O -2.78 -0.91 -1.42; Ga -0.35 2.95 -1.36; O -1.32 3.10 0.14; In -1.62 -0.17 -2.97; O -1.77 -2.76 0.88", "imaginary_wavenumber_cm⁻¹": 304}, "end": {"it_is": "a peroxide ion", "bonds": ["O–O at 1.529 Å"], "its_anions": [{"atom": "O", "its_metals_(and_how_many_O_each_has)": "Ga at 1.98 Å (4 O), Zn at 2.10 Å (5 O), In at 2.30 Å (6 O)", "Bader_charge_e": -0.78}, {"atom": "O", "its_metals_(and_how_many_O_each_has)": "Zn at 2.02 Å (4 O), Zn at 2.19 Å (5 O)", "Bader_charge_e": -0.67}]}, "end_over_the_start_eV": {"r²SCAN": 0.74, "HSE06": 0.82, "DD-PBE0": 0.88, "HISS": 0.98, "HSE06, relaxed": 0.81}, "barrier_eV": {"r²SCAN": 1.09, "HSE06": 1.51, "DD-PBE0": 1.73, "HISS": 1.93, "HSE06, relaxed": 1.51}, "barrier's_range_across_methods": {"eV": 0.84, "percent_of_their_mean": 54}, "zero-point_change_eV": -0.06, "rates": {"100 °C": {"prefactor_THz": 13.0, "log10_of_the_rate_per_second": {"r²SCAN": -1.6, "HSE06": -7.3, "DD-PBE0": -10.2, "HISS": -13.0, "HSE06, relaxed": -7.3}, "range_in_decades": 11.4}, "250 °C": {"prefactor_THz": 9.4, "log10_of_the_rate_per_second": {"r²SCAN": 2.5, "HSE06": -1.6, "DD-PBE0": -3.7, "HISS": -5.6, "HSE06, relaxed": -1.6}, "range_in_decades": 8.1}, "400 °C": {"prefactor_THz": 8.2, "log10_of_the_rate_per_second": {"r²SCAN": 4.8, "HSE06": 1.6, "DD-PBE0": 0.0, "HISS": -1.5, "HSE06, relaxed": 1.6}, "range_in_decades": 6.3}}}], "barriers_of_the_other_hops_that_were_found,_in_r²SCAN_at_the_lower_cutoff_eV": [1.48, 1.6, 1.61, 1.64, 1.83, 1.96, 2.08], "notes": ["In r²SCAN, HSE06, DD-PBE0, HISS and relaxed HSE06, another charge's lowest form lies under the top of every hop that was found, so it may sooner change its charge in a film that has free electrons. Doing so in place may take more."]}], "note_on_the_runs": "A run of rough relaxations has up to four, with the time of all and the steps of the longest.", "run_times": ["rough r²SCAN relaxations of a search, in our DFT code, 15 runs (169 atoms): 309 to 2,670 s each on 4 vCPUs (AMD EPYC, Intel Xeon).", "rough r²SCAN bands, with their saddles and descents, in our DFT code, 27 runs (169 atoms): 286 to 3,827 s each on 4 vCPUs (AMD EPYC, Intel Xeon).", "r²SCAN saddle search and single point, in our DFT code, 3 runs (169 atoms): 349 to 807 s each on 8 vCPUs (AMD EPYC, Intel Xeon).", "single points in HSE06, DD-PBE0, HISS, with the search for lower states, in our DFT code, 6 runs (169 atoms): 43 to 53 s each on one H100.", "HSE06 saddle search and single point, in our DFT code, 3 runs (169 atoms): 33 to 82 s each on one H100.", "r²SCAN relaxation and single point, in our DFT code, 3 runs (169 atoms): 281 to 747 s each on 8 vCPUs (AMD EPYC, Intel Xeon).", "HSE06 relaxation and single point, in our DFT code, 3 runs (169 atoms): 25 to 28 s each on one H100.", "the whole cell's rough r²SCAN force constants, by finite differences, in our DFT code, 6 runs (169 atoms): 214 to 303 s each on one H100.", "single points in r²SCAN, HSE06, DD-PBE0, HISS, with the search for lower states, in our DFT code, 2 runs (169 atoms): 56 to 57 s each on one H100."]}